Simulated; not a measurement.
{"property": "local vibrational modes of a defect", "host": "fluorite CaF₂", "formula": "CaF2", "defect": "a vacancy of F paired with an interstitial H", "symbol": "v_F–H_i", "charge": "0", "space_group_of_the_host": "Fm-3m", "series": ["Local modes of an interstitial H paired with another defect, in fluorite CaF₂", "Local modes of v_F–H_i in fluorite CaF₂, by charge", "Local modes of v_F–H_i(0) across hosts"], "method": "Every value is calculated by DFT, and not measured, in the plane-wave PAW program VASP 6.6.1, and is in the meta-GGA r²SCAN unless it's under another method's name. The cell has 72 sites, on the lattice of r²SCAN in our DFT code, with one mean-value k-point, a cutoff of 500 eV and the PAW files Ca_sv_GW, F_GW_new and H_GW. Each run began with a rough one in PBEsol. The form and spin that it starts from were the lowest at this charge in HSE06, in a search of many sites, shapes and spins in our DFT code, on an earlier build, in which this charge is stable for some Fermi levels. That leaves out states whose carrier spreads into the host's bands. Such a search misses a lower form in about 4% of cases. r²SCAN relaxed that start, and moved the light atom (H#1) by ±0.02 Å along three axes. The other force constants began as the perfect supercell's in r²SCAN, with guessed springs for new bonds. Those that a local mode needs were then calculated, by further moves along it, until at least 95% of it lay along calculated moves. That analysis is by our own code. To compare methods, the screened hybrid HSE06 and the GGAs PBEsol and RPBE were each set to relax the defect in that cell, and to move it there along the highest of those modes, up to three (only the highest of a degenerate set), allowing for a small change in their shape. All keep that one lattice. Each method's own would change its values. There is no dispersion term, spin–orbit coupling, temperature or zero-point expansion of the lattice.", "lab_check": "For modes of H, r²SCAN passed a check against 43 measured lines, mostly stretches, in Si, Ge, III–V and II–VI compounds and oxides. Taking the anharmonic fundamental where one is given, it was 3.3% off on average and 12% at worst, and its changes between defects in one host were 15% off, with the right sign in all 61 that were over 3%. Ten of those stretches have only a harmonic value, which was 5% too high on average. With the same anharmonic shifts, HSE06 was about 4% off (mostly too high), PBEsol 6% (mostly too low) and RPBE 3%. Over both H and heavier atoms, 45 isotope shifts were 4.6% off. Most of the measured lines were read in abstracts, reviews and tables, and no mode in a gap of the host's bands was among them.", "known_error": "In 95 defects in oxides, nitrides and other crystals with wide gaps, a cell of about twice this size changed local modes by 0.5% on average and 2.6% at most, but for one that relaxed otherwise. A 2×2×2 k-mesh changed those of about 120 defects by 0.2% on average and 3% at most. Harder PAW files at 950 eV changed 115 defects' modes by 0.5% on average and 7% at most. Moving every atom changed three defects' by at most 0.2%. A mode near a band's edge can count as local in one cell and not in another, and one can be missed if it's weakly localised, above all in a gap, or if it lies mostly on a displaced neighbour. Under 1,000 cm⁻¹ HSE06's values, which come from its forces, are now and then rough. ", "definitions": "A local mode here lies outside the perfect crystal's phonon bands (over 1% above their top, or in a gap and 2.5% clear of them), and has at least 30% of its kinetic energy on the light atoms and their neighbours. The defect's other atoms may have modes of their own, which are given apart, and only where they were calculated and lie over 2% above the bands. The point group is that of the atoms within about 3 Å of the defect, to 0.05 Å. Modes that it makes degenerate are given as one, at their mean, since the cell's shape and its k-points can split them, and can lower the point group too. Wavenumbers are harmonic unless they're called anharmonic, and are for each element's commonest isotope. Whether a mode shows in infrared absorption or Raman scattering isn't calculated. A light atom's force constants and own wavenumbers are with every other atom held, along its three principal axes, and aren't lines of a spectrum. Its quartiles are those of the wavenumbers among which its kinetic energy along that axis is shared once all atoms move. Inside the host's bands these are rough, since they rest mostly on the perfect crystal's force constants, and are no sharp lines. A small v is a vacancy.", "notes": ["In the search the H simply filled the vacancy's site, so this is substitutional H."], "structure_in_r²SCAN": {"shape": "One H lies on a 4-fold site of F, with 4 Ca at 2.35 to 2.36 Å and 6 F at 2.71 Å.", "point_group": "Td", "atoms_Å": {"H#1": "0.000 0.000 0.000", "Ca#2": "1.358 1.359 -1.361", "Ca#3": "1.358 -1.363 1.361", "Ca#4": "-1.363 1.359 1.360", "Ca#5": "-1.363 -1.362 -1.360", "F#6": "2.708 -0.001 0.000", "F#7": "-0.002 -0.001 -2.709", "F#8": "-0.002 2.709 0.000", "F#9": "-0.001 0.000 2.710", "F#10": "-0.003 -2.712 0.000", "F#11": "-2.712 -0.001 0.001"}, "largest_force_left_eV/Å": 0.01}, "electrons_in_r²SCAN": {"net_spin_μB": 0, "least_gap_within_one_spin_at_the_k_point_eV": 6.16, "energies_of_other_net_spins_above_it_unrelaxed_eV": {"2 μB": 6.31}}, "top_of_the_host's_phonon_bands_in_r²SCAN": "440 cm⁻¹, from the force constants of a perfect cell of 120 sites. Those lack the long-range field of the longest longitudinal optical waves, which may lie higher, or in a gap. Without that field a gap among the optical bands can also close, and a mode in it then isn't listed.", "local_modes": [{"r²SCAN_wavenumber_cm⁻¹": 956, "degeneracy": 3, "split_in_this_cell_into_cm⁻¹": [959, 956, 953], "lies": "118% above the host's phonon bands", "shares_of_its_kinetic_energy": {"H#1": 0.98}, "isotopes_in_r²SCAN": [{"change": "D in place of H at H#1", "wavenumber_cm⁻¹": 683, "shift_cm⁻¹": -272.6, "ratio_of_H's_to_D's": 1.399}], "by_method_cm⁻¹": {"r²SCAN": 959, "HSE06": 958, "PBEsol": 915, "RPBE": 964}, "methods'_range_as_%_of_their_mean": 5.2}], "light_atoms_in_r²SCAN": [{"atom": "H#1", "neighbours_Å": {"Ca#2": 2.354, "Ca#3": 2.356, "Ca#4": 2.357, "Ca#5": 2.358, "F#6": 2.708, "F#8": 2.709, "F#7": 2.709, "F#9": 2.71, "F#10": 2.712, "F#11": 2.712}, "principal_axes": [{"axis": "-0.95 -0.17 0.26", "force_constant_eV/Å²": 3.35, "own_wavenumber_cm⁻¹": 951, "quartiles_cm⁻¹": [960, 960, 960]}, {"axis": "-0.31 0.61 -0.73", "force_constant_eV/Å²": 3.33, "own_wavenumber_cm⁻¹": 947, "quartiles_cm⁻¹": [960, 960, 960]}, {"axis": "0.03 0.77 0.63", "force_constant_eV/Å²": 3.31, "own_wavenumber_cm⁻¹": 945, "quartiles_cm⁻¹": [950, 950, 950]}], "harmonic_zero_point_energy_saved_by_D_meV": 51}], "bonds_by_method_Å": {"mean from H#1 to Ca#2, Ca#3, Ca#4 and Ca#5": {"r²SCAN": 2.356, "HSE06": 2.354, "PBEsol": 2.357, "RPBE": 2.336}}, "host_crystal": {"primitive_cell_Å": ["2.7193 -2.7193 0.0000", "-2.7193 0.0000 -2.7193", "2.7193 2.7193 0.0000"], "supercell_matrices": {"72 sites": [[-2, -3, 0], [-2, -3, -3], [2, -1, 1]]}}, "run_times": ["r²SCAN relaxation, force constants and local modes, in VASP, in the small cell (72 atoms): 1,249 s on 16 vCPUs (Intel Xeon).", "HSE06 relaxation and displacements, in VASP, in the small cell (72 atoms): 949 s on 32 vCPUs (Intel Xeon).", "PBEsol relaxation and displacements, in VASP, in the small cell (72 atoms): 332 s on 16 vCPUs (Intel Xeon).", "RPBE relaxation and displacements, in VASP, in the small cell (72 atoms): 306 s on 16 vCPUs (Intel Xeon).", "r²SCAN single point at another spin, in VASP, in the small cell (72 atoms): 184 s on 16 vCPUs (Intel Xeon)."]}